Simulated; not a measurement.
{"property": "nucleation of a metal on a surface: a small cluster, flat against heaped", "metal": "In", "atoms": 2, "substrate": "α-cristobalite SiO₂(101) with 2.4 OSiMe₃ and 2.4 OH per nm²", "series": ["In clusters on α-cristobalite SiO₂(101) with 2.4 OSiMe₃ and 2.4 OH per nm², by the number of atoms", "Clusters of 2 atoms on α-cristobalite SiO₂(101) with 2.4 OSiMe₃ and 2.4 OH per nm², by the metal", "Clusters of 2 In atoms, by the substrate"], "slab": "The slab was cut from the bulk crystal, with two sheets of tetrahedra. Its lowest layers are held at the bulk's places, and their cut bonds are capped with H. Its top was annealed with the learned potential PET-MAD-S 1.6, and r²SCAN+rVV10 then chose among several forms. SiMe₃ took the place of H in half of the silanols. Its cell has 160 atoms. The groups are crowded, and this is one of several ways to place them.", "method": "Plane-wave PAW DFT, with a dipole correction, a 2×2 k-mesh and 0.03 eV of Gaussian smearing, from which the energies are extrapolated to none. r²SCAN+rVV10 (cutoff 570 eV) chose the structures. PBEsol (510 eV) and rev-vdW-DF2 (510 eV) relaxed those again wherever they give a value, with no wider search. All are on r²SCAN+rVV10's lattice. HSE06+D3(BJ) (510 eV) gives single points on r²SCAN+rVV10's structures. In the DFT code each final energy had a search for lower electronic states with collinear spins, which doesn't try every magnetic order. There is no spin–orbit, zero-point or thermal term, and no vibrations were calculated. The free atom is in each method's lowest state, which needn't be the real atom's.", "search": "The learned potentials PET-MAD-S v1.6.0 and PET-OMat-S v1.0.0 (with D3) and a third one relaxed 406 random, grown and altered starts, some of them as deep as the lone adatom, and any that split or came within 4.3 Å of its periodic image was dropped. r²SCAN+rVV10 at 450 eV on a 1×1 k-mesh shifted off Γ began to relax 22 of their low structures, and went on with 8, of which 4 had the full settings. A potential also chose some of the relaxations' steps, but every structure here ends on DFT's own forces (at most 0.06 eV/Å, or 0.08 in the other relaxed methods).", "definitions": "A cluster is heaped if an atom sits on top of others, or stands over 1.2 Å above one and clearly further from the slab, so an upright one counts. Any other is called flat, and can be tilted, puckered or even three-dimensional. Either may be a saddle. One under which a bond of the slab has parted counts apart, as reacted. Reactions, alloying and defects weren't searched for. But for their difference, the energies are of the lower of flat and heaped, and a positive binding is a gain.", "known_errors": "This method missed our own marks against measurements. In r²SCAN+rVV10, dimers' binding on metals had a median error of 47% (0.09 eV; always guessing the measured median gives 34%), too strong in 6 of 14, with the right sign in 10 of 11 changes over 0.1 eV. Lone atoms' binding, nearly all on metals, had a median error of 26% (0.53 eV; always guessing the measured median gives 15%), too strong in 21 of 26, with the right sign in 48 of 62 changes over 0.1 eV. Whether the flat cluster of six is the lower gave the observed wetting in 50 of 59 pairs, and wrongly said 'wets' in 9 and 'does not wet' in 0, while guessing that metals alone are wetted gets 50. No nitride, silica or passivated face was among these. A search of twice the effort from another seed, on 25 random pairs of this sort, ended over 0.1 eV lower for 8 of 129 structures and as much higher for 1 (by at most 1.2 eV, or 11% of that one's binding against free atoms). It found 6 forms that the first hadn't, and missed 3. With a denser mesh (and a metal one layer thicker) or a wider sheet, the binding per atom of 12 clusters of four against free atoms moved by at most 0.09 eV (2%). Heaped less flat moved by at most 0.11 eV (10% of its mean size), but for one case whose new search missed the lowest heap, by 2.0 eV.", "doubts": ["Some of these results are doubtful; see the notes after them."], "note": "Its flat form's atoms differ in height by 1.5 Å, so that form isn't a level layer.", "energies_eV": {"heaped less flat, for the whole cluster (positive if flat is lower)": {"r²SCAN+rVV10": 0.03, "PBEsol": -0.01, "rev-vdW-DF2": 0.02, "HSE06+D3(BJ)": 0.08}, "binding per atom, against lone adatoms": {"r²SCAN+rVV10": 0.31, "PBEsol": 0.36, "rev-vdW-DF2": 0.33, "HSE06+D3(BJ)": 0.29}, "binding of the last atom, against a lone adatom": {"r²SCAN+rVV10": 0.63, "PBEsol": 0.72, "rev-vdW-DF2": 0.67, "HSE06+D3(BJ)": 0.59}, "binding per atom, against free atoms": {"r²SCAN+rVV10": 0.98, "PBEsol": 0.88, "rev-vdW-DF2": 0.89, "HSE06+D3(BJ)": 1.13}}, "agreement_on_the_sign": {"heaped less flat, for the whole cluster (positive if flat is lower)": "too close to tell, as a value is within 0.05 eV of zero", "binding per atom, against lone adatoms": "all 4 methods agree"}, "structures_in_r²SCAN+rVV10": {"surface_cell_ang": [[12.86, 0.0], [-2.05, 12.69]], "flat": {"shape": "a line", "raised_atoms": 0, "distances_between_neighbours_ang": [3.02], "each_atom's_nearest_in_the_slab_ang": ["H 2.74, H 2.76, H 3.13", "H 3.04, H 3.12, H 3.14, H 3.17, H 3.28, O 3.37, O 3.44, O 3.48"], "heights_over_the_clean_slab's_highest_atom_but_H_ang": [0.16, -1.39], "largest_move_of_a_slab_atom_but_H_ang": 0.53, "bader_charge_e": 0.2, "atoms'_Hirshfeld_moments_muB": [0.8, 0.7], "moment_of_the_cell_muB": 2.0, "highest_filled_and_lowest_empty_level_on_the_mesh_from_the_vacuum_eV": [-3.35, -2.57], "binding_within_the_cluster_lifted_off_and_frozen_eV": 1.42, "binding_of_that_frozen_cluster_to_the_slab_eV": 0.54, "distance_to_its_periodic_image_ang": 10.5, "atoms_from_its_middle_ang": ["In 1.23 -0.40 0.77", "In -1.23 0.40 -0.77"], "nearest_slab_atoms_ang": ["H 2.09 2.18 0.42", "H -0.27 -2.52 -0.16", "H -2.64 -1.80 0.78", "H 1.52 0.36 -2.24", "H -0.49 3.47 -0.47", "H 4.17 0.80 0.39", "H -4.44 0.85 -0.24", "H 0.60 -2.59 -1.71", "O -1.75 3.10 -2.73"]}, "heaped": {"shape": "a line", "raised_atoms": 1, "distances_between_neighbours_ang": [2.99], "each_atom's_nearest_in_the_slab_ang": ["H 2.79", "H 2.78, H 2.86, O 2.98, H 3.01"], "heights_over_the_clean_slab's_highest_atom_but_H_ang": [1.08, -1.37], "largest_move_of_a_slab_atom_but_H_ang": 0.33, "bader_charge_e": 0.18, "atoms'_Hirshfeld_moments_muB": [0.9, 0.7], "moment_of_the_cell_muB": 2.0, "highest_filled_and_lowest_empty_level_on_the_mesh_from_the_vacuum_eV": [-3.34, -2.69], "binding_within_the_cluster_lifted_off_and_frozen_eV": 1.42, "binding_of_that_frozen_cluster_to_the_slab_eV": 0.51, "distance_to_its_periodic_image_ang": 11.5, "atoms_from_its_middle_ang": ["In -0.41 0.76 1.23", "In 0.41 -0.76 -1.23"], "nearest_slab_atoms_ang": ["H 2.64 -1.44 -2.74", "H 0.79 2.06 -0.94", "O -0.47 1.32 -3.17", "H -1.42 -2.85 -0.07", "H 1.12 3.43 0.15", "H 1.40 -3.87 -0.94"]}}, "states_in_HSE06+D3(BJ)": {"flat": {"moment_of_the_cell_muB": 2.0, "highest_filled_and_lowest_empty_level_on_the_mesh_from_the_vacuum_eV": [-3.4, -2.3]}, "heaped": {"moment_of_the_cell_muB": 2.0, "highest_filled_and_lowest_empty_level_on_the_mesh_from_the_vacuum_eV": [-3.36, -2.42]}, "clean slab": {"band_edges_from_the_vacuum_on_a_2x2_mesh_through_Gamma_eV": [-7.51, -0.78]}, "D3's_part_of_heaped_less_flat_which_can_jump_with_coordination_eV": 0.14}, "lone_adatom": {"binding_against_the_free_atom_eV": {"r²SCAN+rVV10": 0.67, "PBEsol": 0.52, "rev-vdW-DF2": 0.56, "HSE06+D3(BJ)": 0.83}, "in_r²SCAN+rVV10": {"each_atom's_nearest_in_the_slab_ang": ["H 2.57, O 2.63"], "heights_over_the_clean_slab's_highest_atom_but_H_ang": [-1.45], "largest_move_of_a_slab_atom_but_H_ang": 0.52, "bader_charge_e": 0.23, "atoms'_Hirshfeld_moments_muB": [0.6], "moment_of_the_cell_muB": 1.0, "highest_filled_and_lowest_empty_level_on_the_mesh_from_the_vacuum_eV": [-2.75, -1.45]}}, "free_atom's_unpaired_electrons": {"r²SCAN+rVV10": 1.0, "PBEsol": 1.0, "rev-vdW-DF2": 1.0, "HSE06+D3(BJ)": 1.0}, "clean_slab_in_r²SCAN+rVV10": {"band_edges_from_the_vacuum_on_a_2x2_mesh_through_Gamma_eV": [-6.86, -0.93]}, "notes_on_the_results": {"doubts": ["The lone adatom lies 1.4 Å below the slab's highest atom but H, and so in the surface or a hollow of it.", "Under the flat cluster, a slab atom over 4.5 Å away moved by 0.5 Å, so its energy may include a change of the surface itself.", "An atom of the flat cluster lies 1.4 Å below the slab's highest atom but H, and so in the surface or a hollow of it.", "An atom of the heaped cluster lies 1.4 Å below the slab's highest atom but H, and so in the surface or a hollow of it.", "In r²SCAN+rVV10 the lone adatom has sunk into the surface, while 1 of the 2 atoms of the cluster that the energies use lies over 1.5 Å higher. So its bindings against lone adatoms include the cost of bringing those up, and don't say how atoms bind when they meet on top of the surface."]}, "run_times": ["relaxations with a learned potential, and not DFT, 6 runs (161 to 162 atoms): 1 to 13 s each on one shared H100.", "search for a cluster's structures on the learned potential PET-MAD-S v1.6.0, 2 runs (161 to 162 atoms): 827 to 1,236 s each on 8 vCPUs (AMD EPYC, Intel Xeon).", "search for a cluster's structures on the learned potential PET-OMat-S v1.0.0, 2 runs (161 to 162 atoms): 772 to 1,204 s each on 8 vCPUs (AMD EPYC, Intel Xeon).", "r²SCAN+rVV10 points of a first look at a cluster, in the DFT code, 9 runs (161 to 162 atoms): 12 to 14 s each on one H100.", "r²SCAN+rVV10 points of a first look at a cluster (first steps chosen on PET-MAD-S v1.6.0, corrected to them), in the DFT code, 13 runs (161 to 162 atoms): 22 to 36 s each on one H100.", "r²SCAN+rVV10 points of a first look at a cluster (first steps chosen on PET-OMat-S v1.0.0, corrected to them), in the DFT code, 8 runs (161 to 162 atoms): 18 to 28 s each on one H100.", "r²SCAN+rVV10 points that relax a cluster, in the DFT code, 9 runs (161 to 162 atoms): 15 to 18 s each on one H100.", "r²SCAN+rVV10 points that relax a cluster (first steps chosen on PET-OMat-S v1.0.0, corrected to them), in the DFT code (162 atoms): 63 s on one H100.", "r²SCAN+rVV10 points that relax a cluster, with the search for lower states, in the DFT code, 6 runs (161 to 162 atoms): 21 to 50 s each on one H100.", "search for a cluster's structures at the lone adatom's depth, on the learned potential PET-MAD-S v1.6.0, 2 runs (162 atoms): 334 to 480 s each on 16 vCPUs (AMD EPYC, Intel Xeon).", "search for a cluster's structures at the lone adatom's depth, on the learned potential PET-OMat-S v1.0.0, 2 runs (162 atoms): 385 to 489 s each on 16 vCPUs (AMD EPYC).", "PBEsol points that relax a cluster, with the search for lower states, in the DFT code, 3 runs (161 to 162 atoms): 27 to 30 s each on one H100.", "rev-vdW-DF2 points that relax a cluster, with the search for lower states, in the DFT code, 3 runs (161 to 162 atoms): 28 to 32 s each on one H100.", "HSE06+D3(BJ) single point of a cluster on its slab, with the search for lower states, in the DFT code, 3 runs (161 to 162 atoms): 47 to 99 s each on one H100.", "r²SCAN+rVV10 single points of a cluster lifted off its slab, with the search for lower states, in the DFT code, 2 runs (2 atoms): 12 to 13 s each on one H100.", "r²SCAN+rVV10 relaxation of a clean slab (160 atoms): 491 s on 16 vCPUs (Intel Xeon).", "test of whether clusters break a slab's bonds, on the learned potential PET-MAD-S v1.6.0 (164 atoms): 262 s on 4 vCPUs (Intel Xeon).", "test of whether clusters break a slab's bonds, on the learned potential PET-OMat-S v1.0.0 (164 atoms): 468 s on 4 vCPUs (AMD EPYC).", "drawing of a cluster's random starts, 14 runs (161 to 166 atoms): 3 to 4 s each on 4 vCPUs (AMD EPYC).", "PBEsol relaxation of a clean slab, 2 runs (160 atoms): 266 to 339 s each on 16 vCPUs (Intel Xeon).", "rev-vdW-DF2 relaxation of a clean slab, 2 runs (160 atoms): 228 to 1,029 s each on 16 vCPUs (AMD EPYC, Intel Xeon).", "r²SCAN+rVV10 single point of a clean slab, with the search for lower states, in the DFT code (160 atoms): 132 s on 16 vCPUs (AMD EPYC).", "r²SCAN+rVV10 states of a free atom in the DFT code (1 atoms): 224 s on 8 vCPUs (AMD EPYC).", "r²SCAN+rVV10 single point of a clean slab, for its band edges, in the DFT code (160 atoms): 9 s on one H200.", "PBEsol single point of a clean slab, with the search for lower states, in the DFT code (160 atoms): 150 s on 16 vCPUs (AMD EPYC).", "PBEsol states of a free atom in the DFT code (1 atoms): 118 s on 8 vCPUs (AMD EPYC).", "rev-vdW-DF2 single point of a clean slab, with the search for lower states, in the DFT code (160 atoms): 121 s on 16 vCPUs (AMD EPYC).", "rev-vdW-DF2 states of a free atom in the DFT code (1 atoms): 142 s on 8 vCPUs (AMD EPYC).", "HSE06+D3(BJ) single point of a clean slab, with the search for lower states, in the DFT code (160 atoms): 59 s on one H200.", "HSE06+D3(BJ) states of a free atom in the DFT code (1 atoms): 234 s on 8 vCPUs (AMD EPYC).", "HSE06+D3(BJ) single point of a clean slab, for its band edges, in the DFT code (160 atoms): 12 s on one H200."]}